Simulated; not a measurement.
{"property": "nucleation of a metal on a surface: a small cluster, flat against heaped", "metal": "Ni", "atoms": 2, "substrate": "Si(111), with one CH₃ on each top Si atom", "series": ["Ni clusters on Si(111), with one CH₃ on each top Si atom, by the number of atoms", "Clusters of 2 atoms on Si(111), with one CH₃ on each top Si atom, by the metal", "Clusters of 2 Ni atoms, by the substrate"], "slab": "The slab was cut from the bulk crystal, with 3 bilayers and an H-capped back. The lowest bilayer and its H are held. Its cell has 99 atoms. A cluster on top may be only metastable, and bindings can't be compared between metals here.", "method": "Plane-wave PAW DFT, with a dipole correction, a 2×2 k-mesh and 0.03 eV of Gaussian smearing, from which the energies are extrapolated to none. r²SCAN+rVV10 (cutoff 510 eV) chose the structures. PBEsol (510 eV) and rev-vdW-DF2 (510 eV) relaxed those again wherever they give a value, with no wider search. All are on r²SCAN+rVV10's lattice. HSE06+D3(BJ) (510 eV) gives single points on r²SCAN+rVV10's structures. In the DFT code each final energy had a search for lower electronic states with collinear spins, which doesn't try every magnetic order. There is no spin–orbit, zero-point or thermal term, and no vibrations were calculated. The free atom is in each method's lowest state, which needn't be the real atom's.", "search": "The learned potentials PET-MAD-S v1.6.0 and PET-OMat-S v1.0.0 (with D3) and a third one relaxed 422 random, grown and altered starts, some of them as deep as the lone adatom, and any that split or came within 4.3 Å of its periodic image was dropped. r²SCAN+rVV10 at 450 eV on a 1×1 k-mesh shifted off Γ began to relax 26 of their low structures, and went on with 11, of which 6 had the full settings. A potential also chose some of the relaxations' steps, but every structure here ends on DFT's own forces (at most 0.06 eV/Å, or 0.08 in the other relaxed methods).", "definitions": "A cluster is heaped if an atom sits on top of others, or stands over 1.2 Å above one and clearly further from the slab, so an upright one counts. Any other is called flat, and can be tilted, puckered or even three-dimensional. Either may be a saddle. One under which a bond of the slab has parted counts apart, as reacted. Reactions, alloying and defects weren't searched for. But for their difference, the energies are of the lower of flat and heaped, and a positive binding is a gain.", "known_errors": "This method missed our own marks against measurements. In r²SCAN+rVV10, dimers' binding on metals had a median error of 47% (0.09 eV; always guessing the measured median gives 34%), too strong in 6 of 14, with the right sign in 10 of 11 changes over 0.1 eV. Lone atoms' binding, nearly all on metals, had a median error of 26% (0.53 eV; always guessing the measured median gives 15%), too strong in 21 of 26, with the right sign in 48 of 62 changes over 0.1 eV. Whether the flat cluster of six is the lower gave the observed wetting in 50 of 59 pairs, and wrongly said 'wets' in 9 and 'does not wet' in 0, while guessing that metals alone are wetted gets 50. No nitride, silica or passivated face was among these. A search of twice the effort from another seed, on 25 random pairs of this sort, ended over 0.1 eV lower for 8 of 129 structures and as much higher for 1 (by at most 1.2 eV, or 11% of that one's binding against free atoms). It found 6 forms that the first hadn't, and missed 3. With a denser mesh (and a metal one layer thicker) or a wider sheet, the binding per atom of 12 clusters of four against free atoms moved by at most 0.09 eV (2%). Heaped less flat moved by at most 0.11 eV (10% of its mean size), but for one case whose new search missed the lowest heap, by 2.0 eV.", "doubts": ["Some of these results are doubtful; see the notes after them."], "note": "Its flat form's atoms differ in height by 1.9 Å, so that form isn't a level layer.", "energies_eV": {"binding per atom, against lone adatoms": {"r²SCAN+rVV10": 0.01, "PBEsol": 0.05, "rev-vdW-DF2": 0.04, "HSE06+D3(BJ)": 0.04}, "binding of the last atom, against a lone adatom": {"r²SCAN+rVV10": 0.02, "PBEsol": 0.09, "rev-vdW-DF2": 0.08, "HSE06+D3(BJ)": 0.08}, "energy per atom over the bulk metal": {"r²SCAN+rVV10": 0.79, "PBEsol": 0.45, "rev-vdW-DF2": 0.77}, "binding per atom, against free atoms": {"r²SCAN+rVV10": 4.05, "PBEsol": 5.01, "rev-vdW-DF2": 4.11, "HSE06+D3(BJ)": 3.24}}, "agreement_on_the_sign": {"binding per atom, against lone adatoms": "too close to tell, as a value is within 0.04 eV of zero"}, "structures_in_r²SCAN+rVV10": {"surface_cell_ang": [[11.53, 0.0], [-5.77, 9.99]], "flat": {"shape": "a line", "raised_atoms": 0, "distances_between_neighbours_ang": [2.77], "each_atom's_nearest_in_the_slab_ang": ["Si 2.28, Si 2.28, Si 2.35, Si 2.35, Si 2.46, Si 2.47", "Si 2.27, Si 2.28, Si 2.35, Si 2.36, Si 2.48, Si 2.49"], "heights_over_the_clean_slab's_highest_atom_but_H_ang": [-2.86, -4.81], "largest_move_of_a_slab_atom_but_H_ang": 0.13, "bader_charge_e": -0.41, "atoms'_Hirshfeld_moments_muB": [0.0, 0.0], "moment_of_the_cell_muB": 0.0, "highest_filled_and_lowest_empty_level_on_the_mesh_from_the_vacuum_eV": [-3.59, -2.9], "binding_within_the_cluster_lifted_off_and_frozen_eV": 1.35, "binding_of_that_frozen_cluster_to_the_slab_eV": 6.76, "distance_to_its_periodic_image_ang": 10.1, "atoms_from_its_middle_ang": ["Ni -0.86 -0.49 0.97", "Ni 0.86 0.49 -0.97"], "nearest_slab_atoms_ang": ["Si 0.97 -1.77 -1.19", "Si -1.05 1.71 -1.19", "Si -0.95 1.78 1.16", "Si 1.05 -1.71 1.16", "Si 0.99 0.58 1.96", "Si 2.89 1.66 -1.18", "Si -2.89 -1.67 1.13", "Si -0.99 -0.58 -1.98", "Si -2.85 0.57 1.95", "Si -0.93 -2.76 1.95", "Si 2.86 -0.58 -1.99", "Si 0.93 2.76 -1.99", "Si 2.91 1.68 1.17", "Si -2.91 -1.68 -1.22"]}, "heaped": {"shape": "a line", "raised_atoms": 1, "distances_between_neighbours_ang": [2.48], "each_atom's_nearest_in_the_slab_ang": ["Si 2.27, Si 2.27, Si 2.34, Si 2.38, Si 2.38, Si 2.40", "H 1.79, H 1.79, C 2.16, C 2.18, Si 2.27, Si 2.30, Si 2.31"], "heights_over_the_clean_slab's_highest_atom_but_H_ang": [-2.71, -0.67], "largest_move_of_a_slab_atom_but_H_ang": 0.14, "atoms'_Hirshfeld_moments_muB": [0.0, 0.0], "moment_of_the_cell_muB": 0.0, "highest_filled_and_lowest_empty_level_on_the_mesh_from_the_vacuum_eV": [-3.22, -2.68], "binding_within_the_cluster_lifted_off_and_frozen_eV": 1.75, "binding_of_that_frozen_cluster_to_the_slab_eV": 4.85, "distance_to_its_periodic_image_ang": 10.5, "atoms_from_its_middle_ang": ["Ni -0.62 0.34 -1.02", "Ni 0.62 -0.34 1.02"], "nearest_slab_atoms_ang": ["H 0.11 -1.36 2.40", "H 1.07 0.69 2.41", "C -0.66 -1.92 1.77", "C 1.41 1.55 1.75", "Si 1.45 -0.84 -1.03", "Si -2.57 -0.81 -1.02", "Si -0.58 2.62 -1.02", "Si 1.35 1.45 -0.21", "Si -0.60 -1.89 -0.19", "Si -2.51 1.45 -0.20", "H 3.01 -0.91 2.06", "H -1.62 -1.57 2.14", "H -1.52 1.30 2.10", "H 0.79 2.38 2.08", "H 2.44 1.72 2.06", "H -0.51 -2.96 2.08", "Si -0.60 0.34 -4.13", "C 3.30 -1.90 1.70", "H 2.58 -2.62 2.09", "Si -2.53 -0.79 -3.37", "Si -0.59 2.58 -3.37", "Si 1.34 -0.77 -3.36", "Si 3.33 -1.93 -0.21"]}}, "states_in_HSE06+D3(BJ)": {"flat": {"moment_of_the_cell_muB": 0.0, "highest_filled_and_lowest_empty_level_on_the_mesh_from_the_vacuum_eV": [-3.85, -2.67]}, "heaped": {"moment_of_the_cell_muB": 0.0, "highest_filled_and_lowest_empty_level_on_the_mesh_from_the_vacuum_eV": [-3.51, -2.47]}, "clean slab": {"band_edges_from_the_vacuum_on_a_3x3_mesh_through_Gamma_eV": [-4.23, -2.56]}}, "lone_adatom": {"binding_against_the_free_atom_eV": {"r²SCAN+rVV10": 4.04, "PBEsol": 4.96, "rev-vdW-DF2": 4.07, "HSE06+D3(BJ)": 3.2}, "in_r²SCAN+rVV10": {"each_atom's_nearest_in_the_slab_ang": ["Si 2.28, Si 2.28, Si 2.28, Si 2.36, Si 2.36, Si 2.36"], "heights_over_the_clean_slab's_highest_atom_but_H_ang": [-2.61], "largest_move_of_a_slab_atom_but_H_ang": 0.06, "bader_charge_e": -0.28, "atoms'_Hirshfeld_moments_muB": [0.0], "moment_of_the_cell_muB": 0.0, "highest_filled_and_lowest_empty_level_on_the_mesh_from_the_vacuum_eV": [-3.67, -2.8]}}, "free_atom's_unpaired_electrons": {"r²SCAN+rVV10": 2.0, "PBEsol": 2.0, "rev-vdW-DF2": 2.0, "HSE06+D3(BJ)": 2.0}, "bulk_metal_cohesive_energy_eV": {"r²SCAN+rVV10": 4.85, "PBEsol": 5.46, "rev-vdW-DF2": 4.88}, "clean_slab_in_r²SCAN+rVV10": {"band_edges_from_the_vacuum_on_a_3x3_mesh_through_Gamma_eV": [-3.96, -2.72]}, "notes_on_the_results": {"doubts": ["The lone adatom lies 2.6 Å below the slab's highest atom but H, and so in the surface or a hollow of it.", "An atom of the flat cluster lies 4.8 Å below the slab's highest atom but H, and so in the surface or a hollow of it.", "An atom of the heaped cluster lies 2.7 Å below the slab's highest atom but H, and so in the surface or a hollow of it.", "The cluster that the energies use lies wholly beneath the slab's top layer, so they say nothing of how the metal binds to this surface or wets it.", "The flat cluster lies down in the surface or beneath it, and the heaped one higher, so heaped less flat compares two places, and isn't a preference of shape.", "With 2 Ni, a heaped structure that was about 1.5 eV lower on the rough settings didn't keep that form as it was relaxed further. So the heaped one that is left lies high, and the energies that would rest on it are left out.", "The program questioned the state or energy of the free atom in rev-vdW-DF2 (unconfirmed_state)."]}, "run_times": ["relaxations with a learned potential, and not DFT, 5 runs (100 to 101 atoms): 1 to 12 s each on one shared H100.", "search for a cluster's structures on the learned potential PET-MAD-S v1.6.0, 2 runs (100 to 101 atoms): 915 to 1,422 s each on 8 vCPUs (AMD EPYC).", "search for a cluster's structures on the learned potential PET-OMat-S v1.0.0, 2 runs (100 to 101 atoms): 578 to 1,214 s each on 8 vCPUs (AMD EPYC).", "r²SCAN+rVV10 points of a first look at a cluster (first steps chosen on PET-MAD-S v1.6.0, corrected to them), in the DFT code, 11 runs (100 to 101 atoms): 79 to 216 s each on 8 vCPUs (AMD EPYC, Intel Xeon).", "r²SCAN+rVV10 points of a first look at a cluster (first steps chosen on PET-OMat-S v1.0.0, corrected to them), in the DFT code, 11 runs (100 to 101 atoms): 84 to 689 s each on 8 vCPUs (AMD EPYC, Intel Xeon).", "r²SCAN+rVV10 points of a first look at a cluster, in the DFT code, 8 runs (100 to 101 atoms): 167 to 629 s each on 8 vCPUs (AMD EPYC, Intel Xeon).", "r²SCAN+rVV10 points that relax a cluster (first steps chosen on PET-OMat-S v1.0.0, corrected to them), in the DFT code, 3 runs (101 atoms): 28 to 404 s each on 8 vCPUs (AMD EPYC, Intel Xeon).", "r²SCAN+rVV10 points that relax a cluster (first steps chosen on PET-MAD-S v1.6.0, corrected to them), in the DFT code, 4 runs (101 atoms): 22 to 102 s each on 8 vCPUs (AMD EPYC, Intel Xeon).", "r²SCAN+rVV10 points that relax a cluster, with the search for lower states (first steps chosen on PET-OMat-S v1.0.0, corrected to them), in the DFT code, 3 runs (100 to 101 atoms): 217 to 409 s each on 16 vCPUs (AMD EPYC, AMD EPYC 9755, Intel Xeon).", "r²SCAN+rVV10 points that relax a cluster, with the search for lower states (first steps chosen on PET-MAD-S v1.6.0, corrected to them), in the DFT code, 5 runs (100 to 101 atoms): 207 to 400 s each on 16 vCPUs (AMD EPYC, Intel Xeon).", "search for a cluster's structures at the lone adatom's depth, on the learned potential PET-MAD-S v1.6.0, 2 runs (101 atoms): 99 to 130 s each on 16 vCPUs (AMD EPYC).", "search for a cluster's structures at the lone adatom's depth, on the learned potential PET-OMat-S v1.0.0, 2 runs (101 atoms): 203 to 213 s each on 16 vCPUs (AMD EPYC).", "r²SCAN+rVV10 points of a first look at a cluster (first steps chosen on PET-MAD-S v1.6.0, corrected to them), in the DFT code (101 atoms): 19 s on one H100.", "r²SCAN+rVV10 points of a first look at a cluster (first steps chosen on PET-OMat-S v1.0.0, corrected to them), in the DFT code, 2 runs (101 atoms): 17 to 18 s each on one H100.", "PBEsol points that relax a cluster, with the search for lower states (first steps chosen on PET-MAD-S v1.6.0, corrected to them), in the DFT code, 2 runs (100 to 101 atoms): 115 to 139 s each on 16 vCPUs (Intel Xeon).", "rev-vdW-DF2 points that relax a cluster, with the search for lower states (first steps chosen on PET-MAD-S v1.6.0, corrected to them), in the DFT code, 2 runs (100 to 101 atoms): 157 to 252 s each on 16 vCPUs (Intel Xeon).", "HSE06+D3(BJ) single point of a cluster on its slab, with the search for lower states, in the DFT code (101 atoms): 63 s on one H100.", "r²SCAN+rVV10 single points of a cluster lifted off its slab, with the search for lower states, in the DFT code, 2 runs (2 atoms): 413 to 421 s each on 8 vCPUs (AMD EPYC 9755, Intel Xeon).", "PBEsol points that relax a cluster, with the search for lower states (first steps chosen on PET-OMat-S v1.0.0, corrected to them), in the DFT code (101 atoms): 288 s on 16 vCPUs (AMD EPYC).", "rev-vdW-DF2 points that relax a cluster, with the search for lower states (first steps chosen on PET-OMat-S v1.0.0, corrected to them), in the DFT code (101 atoms): 231 s on 16 vCPUs (Intel Xeon).", "HSE06+D3(BJ) single point of a cluster on its slab, with the search for lower states, in the DFT code, 2 runs (100 to 101 atoms): 836 to 1,412 s each on 32 vCPUs (AMD EPYC 9755, Intel Xeon).", "r²SCAN+rVV10 points that relax a cluster, with the search for lower states, in the DFT code (101 atoms): 34 s on one H100.", "r²SCAN+rVV10 relaxation of a clean slab (99 atoms): 93 s on 16 vCPUs (AMD EPYC).", "test of whether clusters break a slab's bonds, on the learned potential PET-MAD-S v1.6.0 (103 atoms): 326 s on 4 vCPUs (AMD EPYC).", "test of whether clusters break a slab's bonds, on the learned potential PET-OMat-S v1.0.0 (103 atoms): 293 s on 4 vCPUs (AMD EPYC).", "drawing of a cluster's random starts, 14 runs (100 to 105 atoms): 1 to 3 s each on 4 vCPUs (AMD EPYC).", "PBEsol relaxation of a clean slab, 2 runs (99 atoms): 16 to 75 s each on 16 vCPUs (AMD EPYC).", "rev-vdW-DF2 relaxation of a clean slab, 2 runs (99 atoms): 27 to 80 s each on 16 vCPUs (AMD EPYC).", "r²SCAN+rVV10 single point of a clean slab, with the search for lower states, in the DFT code (99 atoms): 90 s on 16 vCPUs (AMD EPYC).", "r²SCAN+rVV10 states of a free atom in the DFT code (1 atoms): 150 s on 8 vCPUs (AMD EPYC).", "r²SCAN+rVV10 relaxation of a bulk metal in the DFT code (1 atoms): 9 s on 8 vCPUs (AMD EPYC).", "r²SCAN+rVV10 single point of a clean slab, for its band edges, in the DFT code (99 atoms): 9 s on one H200.", "PBEsol single point of a clean slab, with the search for lower states, in the DFT code (99 atoms): 69 s on 16 vCPUs (AMD EPYC).", "PBEsol states of a free atom in the DFT code (1 atoms): 27 s on 8 vCPUs (AMD EPYC).", "PBEsol relaxation of a bulk metal in the DFT code (1 atoms): 9 s on 8 vCPUs (AMD EPYC).", "rev-vdW-DF2 single point of a clean slab, with the search for lower states, in the DFT code (99 atoms): 63 s on 16 vCPUs (AMD EPYC).", "rev-vdW-DF2 states of a free atom in the DFT code (1 atoms): 324 s on 8 vCPUs (AMD EPYC).", "rev-vdW-DF2 relaxation of a bulk metal in the DFT code (1 atoms): 10 s on 8 vCPUs (AMD EPYC).", "HSE06+D3(BJ) single point of a clean slab, with the search for lower states, in the DFT code (99 atoms): 29 s on one H100.", "HSE06+D3(BJ) states of a free atom in the DFT code (1 atoms): 253 s on 8 vCPUs (AMD EPYC).", "HSE06+D3(BJ) single point of a clean slab, for its band edges, in the DFT code (99 atoms): 12 s on one H200."]}